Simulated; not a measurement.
{"series": "The clean faces of NiSi in Pnma (62)", "what_changes": "the face and its ending", "about": "These values are gathered from the members' own records, and the series may have further members that aren't given here. A pair of members is compared in the methods that have both. The methods disagree on it if two put it in opposite orders, each by more than any stated margin, and it's otherwise too close to tell if one is within that margin. Signs are counted likewise. A percentage is null where the mean size is within the margin. Agreement between methods doesn't show that they're right.", "quantities": [{"quantity": "the surface energy, in J/m²", "methods_and_checks": ["Plane-wave PAW DFT, with no Hubbard U or spin–orbit coupling. rev-vdW-DF2 made the structures, and the other functionals are single points on those. Each energy had a search for lower electronic states, and is extrapolated to no smearing. optB88-vdW is close kin to rev-vdW-DF2, so their agreement shows little, and RPBE has no dispersion, which leaves layered and molecular crystals strained or unbound. Each slab is at least 12 Å thick, with the same ending on both sides and its middle held, and was shaken and relaxed in the face's smallest cell, so no larger reconstruction was searched. optB88-vdW and RPBE have spin on a slab only where rev-vdW-DF2 found a moment. Only up to nine faces with the smallest cells were tried, and none whose two sides can't be alike. Surface energies are at the middle of the range of chemical potentials, whose limits are where the film lies beside its neighbours among the solids that were calculated, by each functional's static energies. The indices are those of a cell with sides of 5.156, 3.364 and 5.600 Å. These surface energies and work functions haven't been checked against measurements."], "members": [{"member": "(111), ending 1, whose outer planes as cut, with their depths in Å, are Si 0.0; Ni 0.2; Si2 0.4; Ni 0.6", "rev-vdW-DF2": 1.77, "r²SCAN+rVV10": 2.0, "optB88-vdW": 1.66, "RPBE": 1.4}, {"member": "(011), ending 4, whose outer planes as cut, with their depths in Å, are Si2 0.0; Ni2 0.8; Ni2 1.1; Si2 1.9", "rev-vdW-DF2": 1.8, "r²SCAN+rVV10": 1.96, "optB88-vdW": 1.66, "RPBE": 1.41}, {"member": "(110), ending 2, whose outer planes as cut, with their depths in Å, are Si 0.0; Si 0.4; Ni2 0.9; Si 1.4", "rev-vdW-DF2": 1.84, "r²SCAN+rVV10": 2.01, "optB88-vdW": 1.76, "RPBE": 1.46}, {"member": "(111), ending 7, whose outer planes as cut, with their depths in Å, are Ni 0.0; Si 0.7; Ni 1.0; Si 1.1", "rev-vdW-DF2": 1.87, "r²SCAN+rVV10": 2.07, "optB88-vdW": 1.73, "RPBE": 1.45}, {"member": "(011), ending 3, whose outer planes as cut, with their depths in Å, are Si2 0.0; Si2 1.0; Ni2 1.7; Ni2 2.1", "note": "Its atoms moved far, so it's no longer the ending that was cut.", "rev-vdW-DF2": 1.88, "r²SCAN+rVV10": 2.1, "optB88-vdW": 1.81, "RPBE": 1.5}, {"member": "(111), ending 5, whose outer planes as cut, with their depths in Å, are Si 0.0; Ni 0.7; Ni 1.0; Si 1.7", "note": "Its atoms moved far, so it's no longer the ending that was cut.", "rev-vdW-DF2": 1.99, "r²SCAN+rVV10": 2.17, "optB88-vdW": 1.85, "RPBE": 1.56}, {"member": "(102), ending 4, whose outer planes as cut, with their depths in Å, are Si 0.0; Ni 0.1; Si 0.3; Si 0.4", "rev-vdW-DF2": 1.99, "r²SCAN+rVV10": 2.25, "optB88-vdW": 1.88, "RPBE": 1.62}, {"member": "(101), ending 6, whose outer planes as cut, with their depths in Å, are Si 0.0; Si 0.6; Ni2 0.8; Ni 2.2", "rev-vdW-DF2": 2.0, "r²SCAN+rVV10": 2.27, "optB88-vdW": 1.84, "RPBE": 1.62}, {"member": "(001), ending 3, whose outer planes as cut, with their depths in Å, are Si 0.0; Si 0.9; Ni 1.5; Ni 2.2", "rev-vdW-DF2": 2.05, "r²SCAN+rVV10": 2.35, "optB88-vdW": 1.96, "RPBE": 1.7}, {"member": "(010), whose outer planes as cut, with their depths in Å, are Ni2Si2 0.0; Ni2Si2 1.7; Ni2Si2 3.4; Ni2Si2 5.0", "rev-vdW-DF2": 2.05, "r²SCAN+rVV10": 2.26, "optB88-vdW": 1.92, "RPBE": 1.66}, {"member": "(101), ending 3, whose outer planes as cut, with their depths in Å, are Ni 0.0; Ni 0.1; Si 0.2; Si 0.8", "rev-vdW-DF2": 2.07, "r²SCAN+rVV10": 2.3, "optB88-vdW": 1.92, "RPBE": 1.63}, {"member": "(001), ending 4, whose outer planes as cut, with their depths in Å, are Si 0.0; Ni 0.6; Ni 1.3; Si 1.9", "rev-vdW-DF2": 2.08, "r²SCAN+rVV10": 2.31, "optB88-vdW": 1.95, "RPBE": 1.7}, {"member": "(111), ending 3, whose outer planes as cut, with their depths in Å, are Si 0.0; Si 0.1; Ni 0.2; Si 0.4", "rev-vdW-DF2": 2.08, "r²SCAN+rVV10": 2.33, "optB88-vdW": 1.96, "RPBE": 1.68}, {"member": "(110), ending 3, whose outer planes as cut, with their depths in Å, are Si 0.0; Ni2 0.5; Si 1.0; Si 1.4", "rev-vdW-DF2": 2.09, "r²SCAN+rVV10": 2.25, "optB88-vdW": 1.96, "RPBE": 1.71}, {"member": "(111), ending 2, whose outer planes as cut, with their depths in Å, are Ni 0.0; Si 0.1; Si 0.2; Ni 0.3", "rev-vdW-DF2": 2.09, "r²SCAN+rVV10": 2.34, "optB88-vdW": 1.93, "RPBE": 1.67}, {"member": "(102), ending 3, whose outer planes as cut, with their depths in Å, are Ni 0.0; Si 0.5; Ni 0.6; Si2 0.9", "rev-vdW-DF2": 2.1, "r²SCAN+rVV10": 2.34, "optB88-vdW": 1.96, "RPBE": 1.69}, {"member": "(201), ending 5, whose outer planes as cut, with their depths in Å, are Si 0.0; Si 0.3; Ni 0.6; Si 0.8", "rev-vdW-DF2": 2.15, "r²SCAN+rVV10": 2.43, "optB88-vdW": 2.05, "RPBE": 1.75}, {"member": "(111), ending 6, whose outer planes as cut, with their depths in Å, are Ni 0.0; Ni 0.3; Si 1.0; Ni 1.2", "rev-vdW-DF2": 2.16, "r²SCAN+rVV10": 2.37, "optB88-vdW": 1.98, "RPBE": 1.72}, {"member": "(101), ending 5, whose outer planes as cut, with their depths in Å, are Si 0.0; Si 0.7; Si 1.4; Ni 1.5", "rev-vdW-DF2": 2.19, "r²SCAN+rVV10": 2.52, "optB88-vdW": 2.08, "RPBE": 1.84}, {"member": "(201), ending 3, whose outer planes as cut, with their depths in Å, are Ni 0.0; Si 0.1; Ni 0.3; Si 0.6", "rev-vdW-DF2": 2.22, "r²SCAN+rVV10": 2.5, "optB88-vdW": 2.06, "RPBE": 1.79}, {"member": "(201), ending 4, whose outer planes as cut, with their depths in Å, are Ni 0.0; Si 0.4; Si 0.6; Ni 1.0", "rev-vdW-DF2": 2.23, "r²SCAN+rVV10": 2.52, "optB88-vdW": 2.08, "RPBE": 1.82}, {"member": "(102), ending 2, whose outer planes as cut, with their depths in Å, are Ni 0.0; Ni 0.6; Si 1.2; Ni 1.3", "rev-vdW-DF2": 2.28, "r²SCAN+rVV10": 2.51, "optB88-vdW": 2.11, "RPBE": 1.83}, {"member": "(201), ending 2, whose outer planes as cut, with their depths in Å, are Si 0.0; Ni 0.1; Ni 0.9; Si 1.0", "rev-vdW-DF2": 2.28, "r²SCAN+rVV10": 2.57, "optB88-vdW": 2.12, "RPBE": 1.87}, {"member": "(100), ending 1, whose outer planes as cut, with their depths in Å, are Si 0.0; Si 0.7; Ni 1.6; Ni 1.7", "rev-vdW-DF2": 2.29, "r²SCAN+rVV10": 2.66, "optB88-vdW": 2.19, "RPBE": 1.97}, {"member": "(100), ending 2, whose outer planes as cut, with their depths in Å, are Si 0.0; Ni 0.9; Ni 1.0; Si 1.9", "rev-vdW-DF2": 2.34, "r²SCAN+rVV10": 2.63, "optB88-vdW": 2.19, "RPBE": 1.89}, {"member": "(201), ending 6, whose outer planes as cut, with their depths in Å, are Si 0.0; Ni 0.4; Si 0.5; Ni 0.6", "rev-vdW-DF2": 2.34, "r²SCAN+rVV10": 2.63, "optB88-vdW": 2.19, "RPBE": 1.91}, {"member": "(110), ending 1, whose outer planes as cut, with their depths in Å, are Ni2 0.0; Si 0.5; Si 0.9; Ni 1.4", "rev-vdW-DF2": 2.36, "r²SCAN+rVV10": 2.57, "optB88-vdW": 2.17, "RPBE": 1.9}, {"member": "(101), ending 4, whose outer planes as cut, with their depths in Å, are Si 0.0; Si 0.6; Si 1.4; Si 2.0", "rev-vdW-DF2": 2.39, "r²SCAN+rVV10": 2.71, "optB88-vdW": 2.35, "RPBE": 2.06}, {"member": "(102), ending 5, whose outer planes as cut, with their depths in Å, are Si 0.0; Si 0.1; Ni 0.3; Si 0.4", "rev-vdW-DF2": 2.41, "r²SCAN+rVV10": 2.7, "optB88-vdW": 2.29, "RPBE": 2.0}, {"member": "(101), ending 1, whose outer planes as cut, with their depths in Å, are Si 0.0; Ni 0.1; Ni 0.2; Ni2 1.6", "rev-vdW-DF2": 2.43, "r²SCAN+rVV10": 2.67, "optB88-vdW": 2.23, "RPBE": 1.94}, {"member": "(111), ending 4, whose outer planes as cut, with their depths in Å, are Ni 0.0; Si 0.2; Ni 1.0; Ni 1.2", "note": "Its atoms moved far, so it's no longer the ending that was cut.", "rev-vdW-DF2": 2.54, "r²SCAN+rVV10": 2.79, "optB88-vdW": 2.36, "RPBE": 2.05}, {"member": "(001), ending 2, whose outer planes as cut, with their depths in Å, are Ni 0.0; Si 0.6; Si 1.5; Ni 2.1", "rev-vdW-DF2": 2.55, "r²SCAN+rVV10": 2.84, "optB88-vdW": 2.4, "RPBE": 2.12}, {"member": "(011), ending 2, whose outer planes as cut, with their depths in Å, are Ni2 0.0; Si2 0.8; Si2 1.7; Ni2 2.5", "rev-vdW-DF2": 2.57, "r²SCAN+rVV10": 2.89, "optB88-vdW": 2.39, "RPBE": 2.12}, {"member": "(201), ending 1, whose outer planes as cut, with their depths in Å, are Ni 0.0; Si 0.2; Ni 0.3; Ni 1.1", "rev-vdW-DF2": 2.57, "r²SCAN+rVV10": 2.89, "optB88-vdW": 2.37, "RPBE": 2.11}, {"member": "(100), ending 3, whose outer planes as cut, with their depths in Å, are Ni 0.0; Ni 0.1; Si 1.0; Si 1.7", "rev-vdW-DF2": 2.78, "r²SCAN+rVV10": 3.11, "optB88-vdW": 2.53, "RPBE": 2.24}, {"member": "(011), ending 1, whose outer planes as cut, with their depths in Å, are Ni2 0.0; Ni2 0.4; Si2 1.1; Si2 2.1", "rev-vdW-DF2": 2.84, "r²SCAN+rVV10": 3.15, "optB88-vdW": 2.59, "RPBE": 2.33}, {"member": "(102), ending 1, whose outer planes as cut, with their depths in Å, are Ni 0.0; Si 0.1; Ni 0.6; Ni 1.3", "rev-vdW-DF2": 2.88, "r²SCAN+rVV10": 3.19, "optB88-vdW": 2.69, "RPBE": 2.39}, {"member": "(001), ending 1, whose outer planes as cut, with their depths in Å, are Ni 0.0; Ni 0.7; Si 1.3; Si 2.2", "rev-vdW-DF2": 2.91, "r²SCAN+rVV10": 3.22, "optB88-vdW": 2.67, "RPBE": 2.39}, {"member": "(101), ending 2, whose outer planes as cut, with their depths in Å, are Ni 0.0; Ni 0.1; Ni 1.4; Ni 1.5", "rev-vdW-DF2": 3.6, "r²SCAN+rVV10": 3.97, "optB88-vdW": 3.33, "RPBE": 3.03}], "agreement": {"margin": 0.03, "all methods": {"on_each_member's_sign": {"agree": 39, "disagree": 0}, "on_each_pair's_order": {"agree": 654, "disagree": 7, "too_close_to_tell": 80}}, "r²SCAN+rVV10 against rev-vdW-DF2": {"on_each_member's_sign": {"agree": 39, "disagree": 0}, "on_each_pair's_order": {"agree": 670, "disagree": 3, "too_close_to_tell": 68}, "mean_difference": 0.264, "mean_absolute_difference_as_percent_of_the_mean_size": 11.6, "mean_absolute_difference_in_changes_between_members_as_percent_of_their_mean_size": 16.0}, "optB88-vdW against rev-vdW-DF2": {"on_each_member's_sign": {"agree": 39, "disagree": 0}, "on_each_pair's_order": {"agree": 671, "disagree": 1, "too_close_to_tell": 69}, "mean_difference": -0.151, "mean_absolute_difference_as_percent_of_the_mean_size": 6.6, "mean_absolute_difference_in_changes_between_members_as_percent_of_their_mean_size": 14.3}, "RPBE against rev-vdW-DF2": {"on_each_member's_sign": {"agree": 39, "disagree": 0}, "on_each_pair's_order": {"agree": 668, "disagree": 4, "too_close_to_tell": 69}, "mean_difference": -0.424, "mean_absolute_difference_as_percent_of_the_mean_size": 18.6, "mean_absolute_difference_in_changes_between_members_as_percent_of_their_mean_size": 16.2}}}]}